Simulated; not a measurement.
{"property": "local vibrational modes of a defect", "host": "wurtzite GaN", "formula": "GaN", "defect": "Be on a site of Ga paired with an interstitial F", "symbol": "Be_Ga–F_i", "charge": "-1", "space_group_of_the_host": "P6_3mc", "series": ["Local modes of Be on a site of Ga paired with another defect, in wurtzite GaN", "Local modes of Be_Ga–F_i in wurtzite GaN, by charge", "Local modes of Be_Ga–F_i(-1) across hosts"], "method": "Every value is calculated by DFT, and not measured, in the plane-wave PAW program VASP 6.6.1, and is in the meta-GGA r²SCAN unless it's under another method's name. The cell has 72 sites, on the lattice of r²SCAN in our DFT code, with one mean-value k-point, a cutoff of 500 eV and the PAW files Be, F_GW_new, Ga_d_GW and N_GW_new. Its charge has a uniform background, and its forces no correction for that. Each run began with a rough one in PBEsol, from neutral atoms, whose mismatch in charge can set off a BRMIX warning there. The form and spin that it starts from were the lowest at this charge in HSE06, in a search of many sites, shapes and spins in our DFT code, on an earlier build, in which this charge is stable for some Fermi levels. That leaves out states whose carrier spreads into the host's bands. Such a search misses a lower form in about 4% of cases. r²SCAN relaxed that start, and moved each light atom (F#2 and Be#1) by ±0.02 Å along three axes. The other force constants began as the perfect supercell's in r²SCAN, with guessed springs for new bonds. Those that a local mode needs were then calculated, by further moves along it, until at least 95% of it lay along calculated moves. That analysis is by our own code. To compare methods, the screened hybrid HSE06 and the GGAs PBEsol and RPBE were each set to relax the defect in that cell, and to move it there along the highest of those modes, up to three (only the highest of a degenerate set), allowing for a small change in their shape. All keep that one lattice. Each method's own would change its values. There is no dispersion term, spin–orbit coupling, temperature or zero-point expansion of the lattice.", "lab_check": "For modes of heavier atoms, r²SCAN passed a check against 45 measured lines in semiconductors, with none in an oxide. It found no mode for one. Its harmonic values of the rest were 2.0% off on average and 9% at worst, and its changes between defects in one host were 8% off, with the right sign in 269 of the 270 that were over 3%. HSE06 was about 2% off, and PBEsol and RPBE 3 to 4% too low. Over both H and heavier atoms, 45 isotope shifts were 4.6% off. Most of the measured lines were read in abstracts, reviews and tables, and no mode in a gap of the host's bands was among them.", "known_error": "In 95 defects in oxides, nitrides and other crystals with wide gaps, a cell of about twice this size changed local modes by 0.5% on average and 2.6% at most, but for one that relaxed otherwise. A 2×2×2 k-mesh changed those of about 120 defects by 0.2% on average and 3% at most. Harder PAW files at 950 eV changed 115 defects' modes by 0.5% on average and 7% at most. Moving every atom changed three defects' by at most 0.2%. A mode near a band's edge can count as local in one cell and not in another, and one can be missed if it's weakly localised, above all in a gap, or if it lies mostly on a displaced neighbour. Under 1,000 cm⁻¹ HSE06's values, which come from its forces, are now and then rough. ", "definitions": "A local mode here lies outside the perfect crystal's phonon bands (over 1% above their top, or in a gap and 2.5% clear of them), and has at least 30% of its kinetic energy on the light atoms and their neighbours. The defect's other atoms may have modes of their own, which are given apart, and only where they were calculated and lie over 2% above the bands. The point group is that of the atoms within about 3 Å of the defect, to 0.05 Å. Modes that it makes degenerate are given as one, at their mean, since the cell's shape and its k-points can split them, and can lower the point group too. Wavenumbers are harmonic unless they're called anharmonic, and are for each element's commonest isotope. Whether a mode shows in infrared absorption or Raman scattering isn't calculated. A light atom's force constants and own wavenumbers are with every other atom held, along its three principal axes, and aren't lines of a spectrum. Its quartiles are those of the wavenumbers among which its kinetic energy along that axis is shared once all atoms move. Inside the host's bands these are rough, since they rest mostly on the perfect crystal's force constants, and are no sharp lines. A small v is a vacancy.", "structure_in_r²SCAN": {"shape": "One Be lies 0.42 Å from a 4-fold site of Ga, with 1 F at 1.55 Å and 3 N at 1.79 to 1.81 Å. One F lies between the sites, with 1 Be at 1.55 Å, 5 N at 2.07 to 2.63 Å and 4 Ga at 2.37 to 2.51 Å. Those two atoms are 1.55 Å apart.", "point_group": "Cs", "atoms_Å": {"Be#1": "0.000 0.000 0.000", "F#2": "-0.004 0.808 1.318", "N#3": "1.584 0.734 -0.407", "N#4": "-1.595 0.736 -0.406", "N#5": "-0.002 -1.801 -0.217", "N#6": "0.005 -0.266 3.090", "Ga#7": "-1.619 0.780 3.053", "Ga#8": "1.623 0.784 3.058", "Ga#9": "1.565 2.513 0.372", "Ga#10": "-1.572 2.519 0.366"}, "largest_force_left_eV/Å": 0.008}, "electrons_in_r²SCAN": {"net_spin_μB": 1, "moments_in_the_atoms'_spheres_μB": {"F#2": 0.1, "N#6": 0.58}, "least_gap_within_one_spin_at_the_k_point_eV": 2.1, "energies_of_other_net_spins_above_it_unrelaxed_eV": {"3 μB": 3.56}}, "top_of_the_host's_phonon_bands_in_r²SCAN": "742 cm⁻¹, from the force constants of a perfect cell of 156 sites. Those lack the long-range field of the longest longitudinal optical waves, which may lie higher, or in a gap. Without that field a gap among the optical bands can also close, and a mode in it then isn't listed.", "local_modes": [{"r²SCAN_wavenumber_cm⁻¹": 813, "degeneracy": 1, "lies": "10% above the host's phonon bands", "motion": "It's shared by Be#1 and F#2.", "shares_of_its_kinetic_energy": {"Be#1": 0.52, "F#2": 0.18, "N#6": 0.09, "N#3": 0.04, "N#4": 0.04}, "moves_for_a_longest_of_1": {"Be#1": "0.00 -0.46 -0.89", "F#2": "0.00 0.13 0.38", "N#3": "0.09 0.07 0.19", "N#4": "-0.09 0.07 0.19", "N#5": "0.00 -0.02 0.12", "N#6": "0.00 0.32 -0.08"}, "changes_of_bonds_with_those_moves": {"Be#1–F#2": 1.39, "F#2–N#6": -0.49, "F#2–N#3": 0.2, "F#2–N#4": 0.21, "F#2–Ga#7": -0.27, "F#2–Ga#8": -0.27, "Be#1–N#5": -0.55}, "direction_of_Be#1's_move": "27° from the c axis", "isotopes_in_r²SCAN": [{"change": "¹⁵N in place of ¹⁴N at N#6", "wavenumber_cm⁻¹": 812, "shift_cm⁻¹": -1.7}], "by_method_cm⁻¹": {"r²SCAN": 813, "HSE06": 835, "PBEsol": 802, "RPBE": 807}, "methods'_range_as_%_of_their_mean": 4.0}, {"r²SCAN_wavenumber_cm⁻¹": 782, "degeneracy": 1, "lies": "5% above the host's phonon bands, but so near them that the longest longitudinal optical waves, which the cell lacks, may reach it", "shares_of_its_kinetic_energy": {"N#3": 0.26, "N#6": 0.25, "N#4": 0.24, "F#2": 0.09}, "moves_for_a_longest_of_1": {"Be#1": "-0.02 -0.10 0.30", "F#2": "0.00 -0.03 0.50", "N#3": "0.16 -0.13 -0.98", "N#4": "-0.13 -0.11 -0.95", "N#5": "0.01 0.05 -0.19", "N#6": "0.01 0.96 -0.24", "Ga#8": "-0.04 -0.03 -0.01"}, "changes_of_bonds_with_those_moves": {"Be#1–F#2": 0.21, "F#2–N#6": -1.14, "F#2–N#3": 1.2, "F#2–N#4": 1.15, "F#2–Ga#7": -0.4, "F#2–Ga#8": -0.4, "F#2–Ga#9": 0.22, "F#2–Ga#10": 0.21, "Be#1–N#3": 0.43, "Be#1–N#4": 0.38}, "by_method_cm⁻¹": {"r²SCAN": 782, "HSE06": 782, "PBEsol": 752, "RPBE": 763}, "methods'_range_as_%_of_their_mean": 3.9}, {"r²SCAN_wavenumber_cm⁻¹": 757, "degeneracy": 1, "lies": "2% above the host's phonon bands, but so near them that the longest longitudinal optical waves, which the cell lacks, may reach it", "motion": "It's mostly a motion of other atoms, with under a tenth of its kinetic energy on F#2 and Be#1.", "shares_of_its_kinetic_energy": {"N#3": 0.38, "N#4": 0.38, "F#2": 0.03}, "moves_for_a_longest_of_1": {"Be#1": "-0.08 -0.01 -0.02", "F#2": "-0.24 0.00 0.01", "N#3": "0.12 -0.16 -0.98", "N#4": "0.10 0.15 0.98", "N#5": "0.08 0.00 0.00", "N#6": "-0.15 -0.03 0.01"}, "changes_of_bonds_with_those_moves": {"F#2–N#3": 0.97, "F#2–N#4": -0.95, "F#2–Ga#7": -0.17, "F#2–Ga#8": 0.16, "F#2–Ga#9": 0.16, "F#2–Ga#10": -0.16, "Be#1–N#3": 0.33, "Be#1–N#4": -0.31}, "by_method_cm⁻¹": {"r²SCAN": 757, "HSE06": 760, "PBEsol": 727, "RPBE": 737}, "methods'_range_as_%_of_their_mean": 4.3}, {"r²SCAN_wavenumber_cm⁻¹": 517, "degeneracy": 1, "lies": "in the gap between the host's phonon bands, from 342 to 538 cm⁻¹", "shares_of_its_kinetic_energy": {"Be#1": 0.32, "N#5": 0.18, "N#6": 0.09, "F#2": 0.08, "N#4": 0.07, "N#3": 0.04}, "moves_for_a_longest_of_1": {"Be#1": "-0.24 0.92 -0.31", "F#2": "-0.03 -0.13 0.32", "N#3": "-0.10 0.26 0.00", "N#4": "0.37 -0.07 0.02", "N#5": "0.01 -0.25 -0.54", "N#6": "0.01 -0.14 -0.39", "Ga#9": "-0.01 -0.06 -0.01"}, "changes_of_bonds_with_those_moves": {"F#2–N#6": -0.6, "F#2–N#3": 0.17, "F#2–Ga#7": -0.23, "F#2–Ga#8": -0.2, "F#2–Ga#9": 0.19, "F#2–Ga#10": 0.19, "Be#1–N#3": -0.22, "Be#1–N#4": -1.02, "Be#1–N#5": 1.19}, "direction_of_Be#1's_move": "72° from the c axis", "isotopes_in_r²SCAN": [{"change": "¹⁵N in place of ¹⁴N at N#5", "wavenumber_cm⁻¹": 515, "shift_cm⁻¹": -2.3}]}, {"r²SCAN_wavenumber_cm⁻¹": 508, "degeneracy": 1, "lies": "in the gap between the host's phonon bands, from 342 to 538 cm⁻¹", "shares_of_its_kinetic_energy": {"N#5": 0.28, "N#6": 0.26, "F#2": 0.16, "Be#1": 0.06}, "moves_for_a_longest_of_1": {"Be#1": "-0.04 0.02 -0.56", "F#2": "0.00 0.38 -0.52", "N#3": "0.06 -0.16 -0.14", "N#4": "-0.04 -0.20 -0.14", "N#5": "0.01 -0.74 -0.67", "N#6": "-0.01 0.27 0.93"}, "changes_of_bonds_with_those_moves": {"Be#1–F#2": 0.21, "F#2–N#6": 1.3, "F#2–N#3": -0.22, "F#2–N#4": -0.24, "F#2–Ga#7": 0.37, "F#2–Ga#8": 0.37, "F#2–Ga#9": -0.43, "F#2–Ga#10": -0.43, "Be#1–N#4": -0.18, "Be#1–N#5": 0.77}}, {"r²SCAN_wavenumber_cm⁻¹": 483, "degeneracy": 1, "lies": "in the gap between the host's phonon bands, from 342 to 538 cm⁻¹", "shares_of_its_kinetic_energy": {"Be#1": 0.46, "N#3": 0.14, "N#4": 0.11, "N#5": 0.07, "F#2": 0.05, "Ga#9": 0.02}, "moves_for_a_longest_of_1": {"Be#1": "1.00 0.00 0.01", "F#2": "-0.22 0.01 -0.01", "N#3": "0.38 0.23 0.03", "N#4": "0.33 -0.20 -0.03", "N#5": "0.31 0.02 0.02", "Ga#9": "-0.01 -0.07 -0.02", "Ga#10": "-0.01 0.06 0.02"}, "changes_of_bonds_with_those_moves": {"F#2–N#3": 0.37, "F#2–N#4": -0.35, "F#2–Ga#7": -0.14, "F#2–Ga#8": 0.15, "F#2–Ga#10": -0.1, "Be#1–N#3": -0.46, "Be#1–N#4": 0.52}, "direction_of_Be#1's_move": "89° from the c axis"}, {"r²SCAN_wavenumber_cm⁻¹": 464, "degeneracy": 1, "lies": "in the gap between the host's phonon bands, from 342 to 538 cm⁻¹", "shares_of_its_kinetic_energy": {"Be#1": 0.22, "N#4": 0.17, "N#5": 0.17, "N#3": 0.14, "N#6": 0.09, "Ga#10": 0.04, "Ga#9": 0.03}, "moves_for_a_longest_of_1": {"Be#1": "-0.04 0.88 -0.46", "F#2": "0.01 0.06 -0.14", "N#3": "0.36 0.53 -0.13", "N#4": "-0.42 0.57 -0.12", "N#5": "-0.02 0.70 0.12", "N#6": "-0.01 0.06 0.50", "Ga#9": "-0.03 -0.13 -0.03", "Ga#10": "0.04 -0.14 -0.03"}, "changes_of_bonds_with_those_moves": {"Be#1–F#2": -0.15, "F#2–N#6": 0.55, "F#2–N#3": 0.21, "F#2–N#4": 0.26, "F#2–Ga#9": -0.2, "F#2–Ga#10": -0.19, "Be#1–N#3": 0.13, "Be#1–N#4": 0.13, "Be#1–N#5": 0.11}, "direction_of_Be#1's_move": "62° from the c axis"}], "light_atoms_in_r²SCAN": [{"atom": "F#2", "neighbours_Å": {"Be#1": 1.546, "N#6": 2.072, "N#3": 2.346, "N#4": 2.347, "Ga#7": 2.37, "Ga#8": 2.382, "Ga#9": 2.502, "Ga#10": 2.509}, "principal_axes": [{"axis": "0.00 0.11 0.99", "force_constant_eV/Å²": 21.6, "own_wavenumber_cm⁻¹": 556, "quartiles_cm⁻¹": [340, 510, 780]}, {"axis": "1.00 -0.09 0.01", "force_constant_eV/Å²": 6.22, "own_wavenumber_cm⁻¹": 298, "quartiles_cm⁻¹": [180, 230, 280]}, {"axis": "0.09 0.99 -0.10", "force_constant_eV/Å²": 5.29, "own_wavenumber_cm⁻¹": 275, "quartiles_cm⁻¹": [120, 180, 230]}]}, {"atom": "Be#1", "neighbours_Å": {"F#2": 1.546, "N#3": 1.793, "N#4": 1.802, "N#5": 1.814}, "principal_axes": [{"axis": "0.00 0.47 0.88", "force_constant_eV/Å²": 16.9, "own_wavenumber_cm⁻¹": 714, "quartiles_cm⁻¹": [640, 810, 810]}, {"axis": "0.20 0.87 -0.46", "force_constant_eV/Å²": 9.74, "own_wavenumber_cm⁻¹": 542, "quartiles_cm⁻¹": [460, 520, 580]}, {"axis": "0.98 -0.18 0.10", "force_constant_eV/Å²": 9.0, "own_wavenumber_cm⁻¹": 521, "quartiles_cm⁻¹": [480, 480, 530]}]}], "bonds_by_method_Å": {"Be#1–F#2": {"r²SCAN": 1.546, "HSE06": 1.537, "PBEsol": 1.551, "RPBE": 1.557}}, "host_crystal": {"primitive_cell_Å": ["3.1839 0.0000 0.0000", "-1.5920 2.7574 0.0000", "0.0000 0.0000 5.1846"], "supercell_matrices": {"72 sites": [[-2, 1, 1], [2, -1, 1], [3, 3, 1]]}}, "run_times": ["r²SCAN relaxation, force constants and local modes, in VASP, in the small cell (73 atoms): 16,377 s on 16 vCPUs (AMD EPYC).", "HSE06 relaxation and displacements, in VASP, in the small cell (73 atoms): 7,001 s on 32 vCPUs (Intel Xeon).", "PBEsol relaxation and displacements, in VASP, in the small cell (73 atoms): 1,156 s on 16 vCPUs (AMD EPYC).", "RPBE relaxation and displacements, in VASP, in the small cell (73 atoms): 3,026 s on 16 vCPUs (AMD EPYC).", "r²SCAN single point at another spin, in VASP, in the small cell (73 atoms): 186 s on 16 vCPUs (AMD EPYC)."]}